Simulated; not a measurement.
{"material": "P6₃/mmc Tb(10-11) on R-3m Ca₂PI(0001)", "family": "metals on semiconductors and insulators", "design": {"substrate": "Ca2PI", "film": "Tb", "fit": 1}, "method": "One abrupt interface between two stoichiometric slabs in vacuum, at 0 K, with the film strained to the substrate. Indices are on the axes of each space group's standard setting. Each crystal was relaxed beforehand in r²SCAN+rVV10 in VASP. The learned potential PET-MAD ranked its faces and endings, and with D3 chose the arrangement, and but for magnetic metals and some other magnets set the film's thinning and inner displacements and each slab's far face, which DFT holds as they are. r²SCAN+rVV10 in our DFT code (PAW, 480 eV, dipole correction) relaxed up to 6 Å on each side of the interface, and the same atoms of each slab alone, for up to three pairs of endings. The values are those of the pair with the highest work of separation less the cost of its two cuts, which is the potential's less what the bare slabs gain in DFT. Band edges are those of the unstrained bulk crystals in HSE06, plus any spin–orbit shift from r²SCAN in VASP, lined up by the atoms' potentials in each slab's middle, and followed to the interface along any field there.", "check_against_measurements": {"summary": "The barriers were compared with published measurements on 249 pairs, whatever face was measured and with a pair's two barriers related by its measured gap, and were 0.45 eV off for electrons and 0.53 for holes (root mean square), with the largest misses on wide gaps. Their differences between two substrates under one metal beat predicting none, though for electrons only narrowly without the gaps of over 5 eV, but those between two metals on one substrate didn't: they were 0.44 eV off against 0.38, though 70% of those measured at 0.2 eV or more had the right sign. The works were compared with those of 62 pairs, mostly from liquid drops on ceramics or glass and then raised by 28% (the median by which the solid metals' calculated surface energies exceed their liquids' measured surface tensions), and were 0.76 J/m² too high on average, most of all on nitrides, SiC and diamond, and their differences were worse than predicting none (1.04 against 0.54 J/m²). The dipole is unchecked. Where two metals' barriers were calculated to differ by 0.65 eV or more, the measured difference was typically a third of that, so a ranking of metals is the calculation's, and may not hold in real contacts. The 25 electron barriers that were calculated at 0.6 eV or less, with 1.5 eV or more for holes, were 0.5 eV too low on average. About a fifth of the library was added after this comparison: most of its magnets, ordered alloys and semimetals, every crystal of over 24 atoms, and those with Pr, Nd or a noble gas. Eleven electron barriers with those metals, seven of them Cr's, were then 0.77 eV off, or 0.43 without Cr on BN, which was 2.2 eV too low. Three more were stopped unfinished.", "properties": {"electron barrier": {"bar": "missed, with an error in a change of substrate of 0.63 eV, against a bar of 0.40 and 1.31 for predicting no change", "least_change_taken_as_resolved": "0.65 eV"}, "hole barrier": {"bar": "missed, with an error in a change of substrate of 0.80 eV, against a bar of 0.40 and 1.71 for predicting no change", "least_change_taken_as_resolved": "0.8 eV"}}, "failed": {"a barrier's change between two metals on one substrate": "an error of 0.44 eV, against a bar of 0.40 and 0.38 for predicting no change", "work of separation": "an error in a change of 1.04 J/m², against a bar of 0.45 and 0.54 for predicting no change"}}, "known_limit": "Against measurements of liquid metals on crystals with a gap, this method's works of separation did worse than predicting no change. They are those of ideal, clean faces, and can be many times the measured ones, above all on diamond, SiC and nitrides. Where our DFT code holds a lanthanide's 4f shell in the core, it uses pslibrary's PAW files with an added f projector. That projector was set by agreement with VASP, so a repeat in VASP isn't wholly independent. Our DFT code often warns that a k-mesh, which is shifted off Γ, lacks the crystal's symmetry. For 107 bulk crystals with that warning, the HSE06 gaps were within 0.1 eV of VASP's. Its effect on the slabs is untested.", "warnings": ["The 4f electrons of Tb are held in the core, as for a trivalent atom, by pslibrary's PAW files with an added f projector that was set by agreement with VASP.", "Nothing tests how far the two crystals would react in time, or whether this interface could be grown. Other faces, endings or oxygen contents can give very different values."], "caution": "Some of these results are doubtful; see the notes after them.", "substrate": {"formula": "Ca2PI", "space_group": "R-3m", "lattice_lengths_A": [4.289, 4.289, 22.14], "face": "(0001)", "cells_in_the_ending": 2, "outer_planes_before_relaxing": "I, Ca₂ at 2.3 Å", "on_the_relaxed_bare_face": "each element's outermost atom lies at a depth of 0.0 Å for I, 2.1 Å for Ca and 3.4 Å for P", "hse06_gap_eV": 2.32, "r2scan_rvv10_gap_without_spin_orbit_coupling_eV": 1.91, "spin_orbit_coupling_included": true, "bare_ionisation_energy_eV": 5.37, "bare_electron_affinity_eV": 3.04}, "film": {"formula": "Tb", "space_group": "P6_3/mmc", "lattice_lengths_A": [3.636, 3.636, 5.632], "face": "(10-11)", "cells_in_the_ending": 1, "outer_planes_before_relaxing": "Tb, Tb at 0.5 Å, Tb at 2.7 Å", "note": "The lattice lengths are the unstrained crystal's, and the bare levels the strained film's.", "bare_work_function_eV": 3.23}, "fit": "4 cells of Tb(10-11) on 6 of Ca₂PI(0001), with [1-210] along [1-100], in 95.6 Å² and 112 atoms; the film is strained by +2.1% and −0.3% in the plane and −0.6% along its normal", "values": {"electron_barrier_eV": 0.74, "hole_barrier_eV": 1.58, "work_of_separation_J_per_m2": 0.69, "shortest_distance_across_A": 3.07, "interface_dipole_eV": -0.56}, "standard_errors": {}, "definitions": {"electron_barrier_eV": "The substrate's conduction edge less the Fermi level.", "hole_barrier_eV": "The Fermi level less the substrate's valence edge.", "work_of_separation_J_per_m2": "The energy to part the interface into two relaxed slabs, with the film still strained.", "shortest_distance_across_A": "The shortest distance between an atom of the substrate and one of the film.", "interface_dipole_eV": "How far joining raises the film's levels against the substrate's, from where a common vacuum level puts them."}, "search": ["the learned potential PET-MAD, with D3's dispersion, relaxed 32 placings, and has a work of separation of 0.69 J/m² for this one", "Ca₂PI(0001) is made neutral by a partly filled outer plane, and ends, before relaxing and in 2 cells of its face, in I, Ca₂ at 2.3 Å", "Tb ends, before relaxing and in one cell of its face, in Tb, Tb at 0.5 Å, Tb at 2.7 Å", "the potential has no spin, and was given Y in place of Tb"], "other_endings": [], "bonding": "shortest distance across 3.07 Å (Tb–I, the film's atom first); contacts within 1.17 times their covalent radii and 0.7 Å of both atoms' shortest: Tb–I 10.5 per nm² at 3.07–3.45 Å", "structure": {"cell_A": [[-6.434, -3.714, 0.0], [6.434, -11.143, 0.0], [0.0, 0.0, 48.0]], "symbols": "I Ca Ca P P Ca Ca I I Ca Ca P P Ca Ca I I Ca Ca P P Ca Ca I I Ca Ca P P Ca Ca I I Ca Ca P P Ca Ca I I Ca Ca P P Ca Ca I I Ca Ca P P Ca Ca I I Ca Ca P P Ca Ca I I Ca Ca P P Ca Ca I Tb Tb Tb Tb Tb Tb Tb Tb Tb Tb Tb Tb Tb Tb Tb Tb Tb Tb Tb Tb Tb Tb Tb Tb Tb Tb Tb Tb Tb Tb Tb Tb Tb Tb Tb Tb Tb Tb Tb Tb", "substrate_atoms": 72, "positions_from_the_learned_potential_A": [[2.02, -6.26, 6.55], [0.1, -7.37, 8.78], [4.15, -7.51, 8.6], [2.14, -8.67, 10.22], [-2.14, -8.67, 9.99], [-0.06, -9.94, 11.46], [2.19, -6.17, 11.54], [4.29, -7.43, 13.78], [-0.0, -7.43, 13.78], [2.14, -8.67, 16.06], [-2.14, -8.67, 16.06], [2.14, -6.19, 17.47], [-0.0, -9.91, 17.47], [-0.0, -7.43, 18.87], [4.29, -7.43, 18.87], [-2.14, -8.67, 21.16], [2.14, -8.67, 21.16], [2.19, -6.12, 23.4], [-0.02, -9.93, 23.34], [-2.11, -11.14, 24.84], [-0.01, -7.41, 24.72], [-0.04, -4.98, 26.17], [-2.03, -8.61, 26.27], [2.23, -6.41, 28.08], [-0.13, -2.55, 6.55], [-2.04, -3.66, 8.78], [2.01, -3.8, 8.6], [-0.01, -4.96, 10.22], [-4.29, -4.95, 9.99], [-2.2, -6.23, 11.46], [0.05, -2.45, 11.54], [2.14, -3.71, 13.78], [-2.14, -3.71, 13.78], [0.0, -4.95, 16.06], [-4.29, -4.95, 16.06], [-0.0, -2.48, 17.47], [-2.14, -6.19, 17.47], [-2.14, -3.71, 18.87], [2.14, -3.71, 18.87], [-4.29, -4.95, 21.16], [-0.0, -4.95, 21.16], [0.03, -2.46, 23.45], [-2.19, -6.18, 23.4], [-4.27, -7.4, 24.91], [-2.16, -3.72, 24.82], [4.22, -12.39, 26.16], [-4.24, -4.87, 26.39], [-0.05, -2.47, 28.23], [4.16, -9.98, 6.55], [2.25, -11.09, 8.78], [-0.14, -0.08, 8.6], [-2.15, -1.25, 10.22], [0.0, -12.38, 9.99], [-4.34, -2.51, 11.46], [4.34, -9.88, 11.54], [6.43, -11.14, 13.78], [2.14, -11.14, 13.78], [4.29, -12.38, 16.06], [0.0, -12.38, 16.06], [4.29, -9.91, 17.47], [2.14, -13.62, 17.47], [2.14, -11.14, 18.87], [6.43, -11.14, 18.87], [-0.0, -12.38, 21.16], [4.29, -12.38, 21.16], [4.32, -9.92, 23.4], [-4.33, -2.52, 23.39], [6.43, -11.14, 24.9], [2.1, -11.19, 24.73], [2.11, -8.7, 25.97], [-0.02, -12.4, 26.32], [2.65, -10.5, 28.49], [-1.3, -11.38, 41.45], [0.45, -14.4, 40.98], [1.06, -11.74, 38.86], [-3.63, -3.61, 38.36], [0.21, -13.99, 36.06], [0.35, -10.5, 35.59], [-3.86, -3.23, 33.29], [-0.47, -12.73, 32.82], [0.07, -10.12, 30.55], [1.9, -13.15, 30.14], [0.31, -3.02, 41.45], [2.05, -6.04, 40.98], [-3.77, -7.1, 38.86], [-2.02, -10.11, 38.36], [1.82, -5.63, 36.06], [-4.48, -5.86, 35.59], [-2.21, -9.74, 33.27], [1.1, -4.42, 32.82], [-4.6, -5.46, 30.64], [-2.92, -8.37, 30.25], [1.92, -9.52, 41.45], [3.66, -12.54, 40.98], [4.27, -9.88, 38.86], [-0.42, -1.75, 38.36], [3.43, -12.13, 36.06], [3.56, -8.64, 35.59], [-0.61, -1.4, 33.23], [2.76, -10.89, 32.86], [3.39, -8.19, 30.62], [5.3, -11.19, 30.13], [-2.91, -4.88, 41.45], [-1.16, -7.9, 40.98], [-0.55, -5.24, 38.86], [1.19, -8.25, 38.36], [-1.4, -7.49, 36.06], [-1.26, -4.0, 35.59], [0.98, -7.92, 33.22], [-2.12, -6.24, 32.94], [-1.57, -3.67, 30.62], [0.05, -6.67, 30.2]], "relaxed_positions_A": [[2.02, -6.26, 6.55], [0.1, -7.37, 8.78], [4.15, -7.51, 8.6], [2.14, -8.67, 10.22], [-2.14, -8.67, 9.99], [-0.06, -9.94, 11.46], [2.19, -6.17, 11.54], [4.29, -7.43, 13.78], [0.0, -7.43, 13.78], [2.14, -8.67, 16.06], [-2.14, -8.67, 16.06], [2.14, -6.19, 17.47], [0.0, -9.91, 17.47], [0.0, -7.43, 18.87], [4.29, -7.43, 18.87], [-2.14, -8.67, 21.16], [2.14, -8.67, 21.16], [2.17, -6.15, 23.42], [-0.03, -9.93, 23.36], [-2.13, -11.15, 24.83], [-0.02, -7.42, 24.72], [-0.05, -4.98, 26.17], [-2.07, -8.63, 26.26], [2.17, -6.36, 28.12], [-0.13, -2.55, 6.55], [-2.04, -3.66, 8.78], [2.01, -3.8, 8.6], [-0.01, -4.96, 10.22], [-4.29, -4.95, 9.99], [-2.2, -6.23, 11.46], [0.05, -2.45, 11.54], [2.14, -3.71, 13.78], [-2.14, -3.71, 13.78], [0.0, -4.95, 16.06], [-4.29, -4.95, 16.06], [0.0, -2.48, 17.47], [-2.14, -6.19, 17.47], [-2.14, -3.71, 18.87], [2.14, -3.71, 18.87], [-4.29, -4.95, 21.16], [0.0, -4.95, 21.16], [0.02, -2.46, 23.47], [-2.19, -6.19, 23.4], [-4.28, -7.41, 24.88], [-2.17, -3.72, 24.8], [4.23, -12.4, 26.16], [-4.24, -4.91, 26.35], [-0.06, -2.47, 28.24], [4.16, -9.98, 6.55], [2.25, -11.09, 8.78], [-0.14, -0.08, 8.6], [-2.15, -1.25, 10.22], [0.0, -12.38, 9.99], [-4.34, -2.51, 11.46], [4.34, -9.88, 11.54], [6.43, -11.14, 13.78], [2.14, -11.14, 13.78], [4.29, -12.38, 16.06], [0.0, -12.38, 16.06], [4.29, -9.91, 17.47], [2.14, -13.62, 17.47], [2.14, -11.14, 18.87], [6.43, -11.14, 18.87], [0.0, -12.38, 21.16], [4.29, -12.38, 21.16], [4.31, -9.92, 23.41], [-4.33, -2.51, 23.41], [6.42, -11.13, 24.9], [2.1, -11.18, 24.73], [2.09, -8.69, 26.03], [-0.01, -12.37, 26.29], [2.76, -10.53, 28.49], [-1.3, -11.31, 41.47], [0.44, -14.33, 41.01], [1.06, -11.67, 38.89], [-3.64, -3.54, 38.39], [0.21, -13.92, 36.09], [0.35, -10.43, 35.62], [-3.85, -3.24, 33.39], [-0.45, -12.7, 32.91], [0.1, -10.15, 30.64], [1.96, -13.16, 30.3], [0.31, -2.95, 41.47], [2.05, -5.97, 41.01], [-3.77, -7.03, 38.89], [-2.03, -10.04, 38.39], [1.82, -5.56, 36.09], [-4.48, -5.79, 35.62], [-2.2, -9.72, 33.33], [1.12, -4.38, 32.9], [-4.56, -5.47, 30.68], [-2.87, -8.4, 30.34], [1.91, -9.45, 41.47], [3.66, -12.47, 41.01], [4.27, -9.81, 38.89], [-0.42, -1.68, 38.39], [3.43, -12.06, 36.09], [3.56, -8.58, 35.62], [-0.59, -1.35, 33.32], [2.76, -10.89, 32.94], [3.43, -8.2, 30.71], [5.35, -11.19, 30.26], [-2.91, -4.81, 41.47], [-1.16, -7.83, 41.01], [-0.55, -5.17, 38.89], [1.19, -8.18, 38.39], [-1.4, -7.42, 36.09], [-1.26, -3.93, 35.62], [1.01, -7.9, 33.3], [-2.09, -6.23, 33.03], [-1.51, -3.63, 30.73], [0.05, -6.67, 30.32]], "largest_force_eV_per_A": 0.045}, "notes_on_the_results": {"warnings": ["Ca₂PI's bare levels, and so the dipole, are those of its partly filled plane, and may be far from a real surface's. So may the line-up, where the crystals hardly bond.", "The joined cell has rearranged, moving an atom of I in Ca₂PI by 1.6 Å, and another search could end elsewhere."]}, "run_times": ["structure search with the learned potential PET-MAD and D3 (112 atoms): 111 s on 16 vCPUs (Intel Xeon).", "r²SCAN+rVV10 potentials and edges of a bulk crystal in our DFT code (4 atoms): 6 s on 16 vCPUs (AMD EPYC).", "HSE06 band edges of a bulk crystal in our DFT code (4 atoms): 7 s on 16 vCPUs (AMD EPYC).", "r²SCAN+rVV10 relaxation of a slab in our DFT code, 3 runs (40 to 112 atoms): 48 to 264 s each on 16 vCPUs (AMD EPYC, Intel Xeon).", "r²SCAN+rVV10 single point of a slab in our DFT code, 3 runs (40 to 112 atoms): 64 to 480 s each on 16 vCPUs (AMD EPYC)."]}